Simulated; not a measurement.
{"series": "Wet etching by NH₂O⁻, with 3 further water molecules: Ge–SiH₃, with H or SiH₃ on the centre", "what_changes": "the number of SiH₃ groups on the centre", "about": "These values are gathered from the members' own records, and the series may have further members that aren't given here. A pair of members is compared in the methods that have both. The methods disagree on it if two put it in opposite orders, each by more than any stated margin, and it's otherwise too close to tell if one is within that margin. Signs are counted likewise. A percentage is null where the mean size is within the margin. Agreement between methods doesn't show that they're right.", "quantities": [{"quantity": "the free-energy barrier at 25 °C, in kJ/mol, as the largest rise from the separate reactants, their complex or an intermediate", "methods_and_checks": ["Each cluster is a free molecule, whose name gives the bond that breaks after a dash, or as atoms 1 and 2 of its SMILES, and one step's rate isn't a film's etch rate. The functionals' values are def2-TZVPD single points by PySCF 2.15.1, in SMD water unless another continuum is named, on B3LYP-D4's structures, which a learned potential proposed, and with B3LYP-D4's vibrations. Any CCSD(T) is Psi4 1.11's DLPNO, with MP2's correction to the basis limit and ωB97M-V's solvation. The separate reactants are the cluster alone, and the etchant with its waters, each at 1 mol/L but for water, which is pure. Every method's barrier is along the path whose top is the lowest found by ωB97M-V, though it may start from a minimum beside that path, and every method's highest free energy is on that same path, which needn't be the lowest by the other methods. These calculations missed their check against measurements. ωB97M-V's barriers are 13 kJ/mol (17%) off on average for molecules in water, and order 49 of 53 clearly different pairs rightly, but its differences are about as far off as the measured ones are large. Against films' etch rates it's 27 kJ/mol (30%) off for Si, Ge and their compounds, and 44 (54%) too low for metals' oxides. It orders only 24 of 35 clear pairs of films rightly, and wrongly makes nitride faster than silica in dilute HF, and Ge slower than Si in H₂O₂."], "members": [{"member": "GeH₃–SiH₃", "note": "Direct.", "ωB97M-V": 127.7, "PBE0-D3(BJ)": 128.7, "r²SCAN-D4": 123.3, "LC-ωPBE-D3(BJ)": 138.0, "CCSD(T)": 139.5, "ωB97M-V in C-PCM": 129.1}, {"member": "GeH₂(SiH₃)–SiH₃", "note": "Direct.", "ωB97M-V": 134.2, "PBE0-D3(BJ)": 140.5, "r²SCAN-D4": 129.7, "LC-ωPBE-D3(BJ)": 149.3, "ωB97M-V in C-PCM": 127.7}, {"member": "GeH(SiH₃)₂–SiH₃", "note": "Direct.", "ωB97M-V": 140.5, "PBE0-D3(BJ)": 148.4, "r²SCAN-D4": 136.7, "LC-ωPBE-D3(BJ)": 155.8, "ωB97M-V in C-PCM": 134.7}, {"member": "Ge(SiH₃)₃–SiH₃", "note": "Direct. Its record lists a doubt.", "ωB97M-V": 145.3, "PBE0-D3(BJ)": 158.3, "r²SCAN-D4": 157.2, "LC-ωPBE-D3(BJ)": 169.7, "ωB97M-V in C-PCM": 143.0}], "agreement": {"margin": 4.0, "all methods": {"on_each_member's_sign": {"agree": 4, "disagree": 0}, "on_each_pair's_order": {"agree": 5, "disagree": 0, "too_close_to_tell": 1}}, "PBE0-D3(BJ) against ωB97M-V": {"on_each_member's_sign": {"agree": 4, "disagree": 0}, "on_each_pair's_order": {"agree": 6, "disagree": 0}, "mean_difference": 7.05, "mean_absolute_difference_as_percent_of_the_mean_size": 5.1, "mean_absolute_difference_in_changes_between_members_as_percent_of_their_mean_size": 63.6}, "r²SCAN-D4 against ωB97M-V": {"on_each_member's_sign": {"agree": 4, "disagree": 0}, "on_each_pair's_order": {"agree": 6, "disagree": 0}, "mean_difference": -0.2, "mean_absolute_difference_as_percent_of_the_mean_size": 4.5, "mean_absolute_difference_in_changes_between_members_as_percent_of_their_mean_size": 84.3}, "LC-ωPBE-D3(BJ) against ωB97M-V": {"on_each_member's_sign": {"agree": 4, "disagree": 0}, "on_each_pair's_order": {"agree": 6, "disagree": 0}, "mean_difference": 16.3, "mean_absolute_difference_as_percent_of_the_mean_size": 11.9, "mean_absolute_difference_in_changes_between_members_as_percent_of_their_mean_size": 71.9}, "ωB97M-V in C-PCM against ωB97M-V": {"on_each_member's_sign": {"agree": 4, "disagree": 0}, "on_each_pair's_order": {"agree": 5, "disagree": 0, "too_close_to_tell": 1}, "mean_difference": -3.3, "mean_absolute_difference_as_percent_of_the_mean_size": 2.9, "mean_absolute_difference_in_changes_between_members_as_percent_of_their_mean_size": 46.0}}}, {"quantity": "the path's highest free energy above the separate reactants at 25 °C, in kJ/mol", "methods_and_checks": ["Each cluster is a free molecule, whose name gives the bond that breaks after a dash, or as atoms 1 and 2 of its SMILES, and one step's rate isn't a film's etch rate. The functionals' values are def2-TZVPD single points by PySCF 2.15.1, in SMD water unless another continuum is named, on B3LYP-D4's structures, which a learned potential proposed, and with B3LYP-D4's vibrations. Any CCSD(T) is Psi4 1.11's DLPNO, with MP2's correction to the basis limit and ωB97M-V's solvation. The separate reactants are the cluster alone, and the etchant with its waters, each at 1 mol/L but for water, which is pure. Every method's barrier is along the path whose top is the lowest found by ωB97M-V, though it may start from a minimum beside that path, and every method's highest free energy is on that same path, which needn't be the lowest by the other methods. These calculations missed their check against measurements. ωB97M-V's barriers are 13 kJ/mol (17%) off on average for molecules in water, and order 49 of 53 clearly different pairs rightly, but its differences are about as far off as the measured ones are large. Against films' etch rates it's 27 kJ/mol (30%) off for Si, Ge and their compounds, and 44 (54%) too low for metals' oxides. It orders only 24 of 35 clear pairs of films rightly, and wrongly makes nitride faster than silica in dilute HF, and Ge slower than Si in H₂O₂."], "members": [{"member": "GeH₃–SiH₃", "ωB97M-V": 127.7, "PBE0-D3(BJ)": 128.7, "r²SCAN-D4": 123.3, "LC-ωPBE-D3(BJ)": 138.0, "CCSD(T)": 139.5, "ωB97M-V in C-PCM": 129.1}, {"member": "GeH₂(SiH₃)–SiH₃", "ωB97M-V": 134.2, "PBE0-D3(BJ)": 140.5, "r²SCAN-D4": 129.7, "LC-ωPBE-D3(BJ)": 149.3, "ωB97M-V in C-PCM": 127.7}, {"member": "GeH(SiH₃)₂–SiH₃", "ωB97M-V": 140.5, "PBE0-D3(BJ)": 148.4, "r²SCAN-D4": 136.7, "LC-ωPBE-D3(BJ)": 155.8, "ωB97M-V in C-PCM": 134.7}, {"member": "Ge(SiH₃)₃–SiH₃", "ωB97M-V": 145.3, "PBE0-D3(BJ)": 158.3, "r²SCAN-D4": 157.2, "LC-ωPBE-D3(BJ)": 169.7, "ωB97M-V in C-PCM": 143.0}], "agreement": {"margin": 4.0, "all methods": {"on_each_member's_sign": {"agree": 4, "disagree": 0}, "on_each_pair's_order": {"agree": 5, "disagree": 0, "too_close_to_tell": 1}}, "PBE0-D3(BJ) against ωB97M-V": {"on_each_member's_sign": {"agree": 4, "disagree": 0}, "on_each_pair's_order": {"agree": 6, "disagree": 0}, "mean_difference": 7.05, "mean_absolute_difference_as_percent_of_the_mean_size": 5.1, "mean_absolute_difference_in_changes_between_members_as_percent_of_their_mean_size": 63.6}, "r²SCAN-D4 against ωB97M-V": {"on_each_member's_sign": {"agree": 4, "disagree": 0}, "on_each_pair's_order": {"agree": 6, "disagree": 0}, "mean_difference": -0.2, "mean_absolute_difference_as_percent_of_the_mean_size": 4.5, "mean_absolute_difference_in_changes_between_members_as_percent_of_their_mean_size": 84.3}, "LC-ωPBE-D3(BJ) against ωB97M-V": {"on_each_member's_sign": {"agree": 4, "disagree": 0}, "on_each_pair's_order": {"agree": 6, "disagree": 0}, "mean_difference": 16.3, "mean_absolute_difference_as_percent_of_the_mean_size": 11.9, "mean_absolute_difference_in_changes_between_members_as_percent_of_their_mean_size": 71.9}, "ωB97M-V in C-PCM against ωB97M-V": {"on_each_member's_sign": {"agree": 4, "disagree": 0}, "on_each_pair's_order": {"agree": 5, "disagree": 0, "too_close_to_tell": 1}, "mean_difference": -3.3, "mean_absolute_difference_as_percent_of_the_mean_size": 2.9, "mean_absolute_difference_in_changes_between_members_as_percent_of_their_mean_size": 46.0}}}]}